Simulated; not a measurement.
{"reaction": "Sn(CH3)4 + HCl → Sn(CH3)3Cl + CH4", "what": "Protolysis in the gas: the Cl of HCl takes the place of CH3 on Sn, and that leaves with its H.", "about": "One reaction of two uncharged molecules in the gas. The first is a precursor for atomic layer or chemical vapour deposition, a fragment of one or the product of its earlier exchanges, and the other a co-reactant, etchant, by-product or radical that it may meet. Such reactions run where doses overlap, and are only analogues of those on a surface. The reaction was listed by rule, so the same pair may react faster in another way, and its molecules may never have been made. Each is taken as a monomer, though some, such as BH3 and many of Al's, dimerise. Formulas show which atoms are joined, and no multiple bonds.", "method": {"program": "PySCF 2.15.1, in Gaussian basis sets with density fitting. Elements beyond Kr have scalar-relativistic core potentials, and lighter ones no relativity.", "search": "The learned potential OrbMol-v2 searched each molecule's shapes, conformers and spins. It sought the path from random guesses with the bonds half made, and by drawing the free molecules together, and followed each saddle down on both sides. Isomers of one complex are taken to interconvert freely.", "structures": "The lowest few forms of each molecule and the lowest path's saddles were relaxed in ωB97X-D3(BJ), in def2-TZVP with def2-SVP on C and H. So were that path's intermediates, and the reactants' complex and the deepest one where the potential binds them by over 34 kJ/mol, in one whole spin. That functional also gave the harmonic vibrations (by finite differences), the dipoles, the Mayer bond orders and the Hirshfeld charges, whose free atoms are spherical, spin-restricted Hartree–Fock ones.", "energies": "Single points on those structures in def2-TZVPD, with no counterpoise correction. ωB97M-V is the main method, and each molecule has the spin that is lowest in it. Open shells are unrestricted, and so is a singlet saddle, pair's complex or molecule with a partly filled d shell, where ωB97X-D3(BJ) finds that lower. Those states were tested for stability only in that functional, from which the others start. The d⁰ molecules of Cr, Ru and Os were tested too, unless a doubt says otherwise, but are taken as open shells only where all four functionals prefer that by 8 kJ/mol or more, since exact exchange favours it. Other singlet molecules are restricted and untested. r²SCAN has no exact exchange, and usually puts barriers too low. Spin–orbit coupling is left out, but for the levels of free O, OH and halogen atoms, which are from separate first-order PBE0 runs in our DFT code.", "CCSD(T)": "On restricted Hartree–Fock orbitals with a frozen core, in def2-TZVPP, plus MP2's change on going to def2-QZVPP. It isn't extrapolated to a complete basis. Transition metals' outer s and p shells, and the d shells of Ga to Br and In to I, are correlated in these valence bases with no counterpoise correction, which overbinds their saddles and complexes (by up to 26 kJ/mol, or 39%, in a few tests in MP2).", "thermal_terms": "Ideal gases at 1 bar, of rigid rotors with unscaled harmonic vibrations, each in one conformer. The entropy of modes under about 100 cm⁻¹ is damped by Grimme's formula. All the methods share these terms.", "rates": "Transition-state theory from the free reactants over each saddle, with Eckart's tunnelling. That is in series with their meeting, as hard spheres 5 Å across, and with the products' parting, by detailed balance with such a meeting (or for a single product, with its falling apart at kT/h). They're forward rates, in the limit of high pressure, with any complex in a steady state. An error of 10 kJ/mol changes one eightfold at 300 °C. The shared entropies' error can be tenfold too, and isn't in the spread."}, "known_errors": ["Against measurements on small molecules, ωB97M-V missed three of our five marks. Its reaction enthalpies are off by 7 kJ/mol on average (8%) in 27 cases with no transition metal, which passed, and by 20 (24%) in 14 with one, which missed. Its 16 rates of abstraction are off threefold on average, which passed. Its 12 other rates are off twentyfold, and their changes between like cases by 106%, which missed. The worst are its only two of transition metals: Ti(NMe2)4 with NH3 is ten million times too slow, for no known reason, and Fe(CO)4 with H2, which changes spin, 20,000 times too fast. Its 20 activation energies are off by 7 kJ/mol (42%), which missed. In that order CCSD(T), which lacks that Ti case, is off by 6%, 16%, elevenfold, eightfold and 21%. Four more cases have no calculated rate. Nearly all the rates are of silanes and germanes, and none is of Mo, W, Ru, Rh or Ir, nor of an exchange between centres, a silylation, an addition to an oxo or a transfer of O.", "In 47 random cases with a rate, most of them small, a separate search from other random starts gave one over ten times higher in 1 (2%), by 300,000 times, and over ten times lower in 2.", "DFT refines only the potential's lowest saddle for a stage, unless that fails. "], "molecules": {"Sn(CH3)4": {"spin": "singlet", "reacting_bonds": ["Sn–C 2.14 Å, order 1.02"], "charges_e": ["Sn +0.52"], "dipole_D": 0.0, "symmetry_number": 12}, "HCl": {"spin": "singlet", "reacting_bonds": ["H–Cl 1.28 Å, order 0.99"], "dipole_D": 1.26, "symmetry_number": 1}, "Sn(CH3)3Cl": {"spin": "singlet", "reacting_bonds": ["Sn–Cl 2.35 Å, order 0.91"], "charges_e": ["Sn +0.54"], "dipole_D": 3.43, "symmetry_number": 3}, "CH4": {"spin": "singlet", "reacting_bonds": ["H–C 1.10 Å, order 1.00"], "dipole_D": 0.0, "symmetry_number": 12}}, "reaction_enthalpy_at_298_K_kJ_mol": {"ωB97M-V": -129.8, "PW6B95-D3(BJ)": -135.9, "PBE0-D3(BJ)": -131.0, "r²SCAN-D4": -136.5, "CCSD(T)": -124.9, "range": "11.6 kJ/mol, 9% of their mean size", "signs": "agree"}, "of_which_zero_point_kJ_mol": 9.2, "reaction_entropy_at_298_K_J_mol_K": 3.2, "ωB97M-V_reaction_free_energy_at_1_bar_kJ_mol": {"100 °C": -131.0, "200 °C": -131.1, "300 °C": -130.9, "400 °C": -130.6}, "paths": [{"whole_spin": "singlet", "tries": 128, "path": "The lowest found. A lower one may exist.", "stages": [{"saddle_between": "the reactants' complex and the products' complex, by descents on the potential, whose saddle is like this one", "imaginary_mode_cm-1": "1026i", "enthalpy_over_the_free_reactants_at_298_K_kJ_mol": {"ωB97M-V": 84.9, "PW6B95-D3(BJ)": 80.2, "PBE0-D3(BJ)": 70.6, "r²SCAN-D4": 62.4, "CCSD(T)": 92.3, "range": "29.9 kJ/mol, 38% of their mean size", "signs": "agree"}, "of_which_zero_point_kJ_mol": 2.3, "entropy_at_298_K_J_mol_K": -132.0, "parting": ["Sn–C 2.34 Å, order 0.61", "H–Cl 1.64 Å, order 0.45"], "forming": ["Sn–Cl 3.03 Å, order 0.27", "H–C 1.35 Å, order 0.42"], "charge_on_the_first_reactants_atoms_e": 0.29, "structure_Å": "Sn 0.00 0.00 0.00; C -0.28 1.74 -1.21; H -0.54 1.47 -2.24; H 0.65 2.33 -1.23; H -1.08 2.38 -0.80; C -2.19 -0.70 -0.40; H -2.93 -1.49 -0.19; H -2.08 -0.68 -1.50; H -2.64 0.24 -0.05; C 0.20 0.57 2.02; H 0.88 -0.13 2.53; H 0.57 1.60 2.10; H -0.78 0.50 2.51; C 1.35 -1.31 -0.96; H 0.78 -2.06 -1.53; H 2.01 -0.76 -1.64; H 1.94 -1.85 -0.20; Cl -0.72 -2.60 1.37; H -1.48 -1.52 0.39"}]}], "rates": {"°C": [100, 200, 300, 400], "log10_rate_constant_cm3_per_molecule_and_s": {"ωB97M-V": [-24.9, -22.3, -20.6, -19.3], "PW6B95-D3(BJ)": [-24.2, -21.8, -20.2, -19.0], "PBE0-D3(BJ)": [-22.9, -20.7, -19.3, -18.2], "r²SCAN-D4": [-21.7, -19.8, -18.5, -17.6], "CCSD(T)": [-25.9, -23.1, -21.3, -19.9], "range": [4.2, 3.3, 2.8, 2.3]}, "ωB97M-V_log10_chance_per_collision": [-15.5, -13.0, -11.3, -10.1], "ωB97M-V_limited_at_300_°C_by": "a saddle", "ωB97M-V_tunnelling_factor_at_the_highest_saddle": [2.1, 1.6, 1.3, 1.2]}, "run_times": ["search over shapes, conformers and spins, with the learned potential OrbMol-v2, 4 runs (2 to 17 atoms): 9 to 50 s each on 4 vCPUs (AMD EPYC, Intel Xeon).", "ωB97X-D3(BJ) relaxations and vibrations, and single points in four functionals, in PySCF, 2 runs (14 to 17 atoms): 304 to 384 s each on 8 vCPUs (AMD EPYC, Intel Xeon).", "ωB97X-D3(BJ) relaxations and vibrations, and single points in four functionals, in PySCF, 2 runs (2 to 5 atoms): 8 to 15 s each on 4 vCPUs (AMD EPYC).", "search for a reaction's path, with the learned potential OrbMol-v2, 2 runs (19 atoms): 488 to 494 s each on 16 vCPUs (AMD EPYC).", "ωB97X-D3(BJ) saddle search and vibrations, and single points in four functionals, in PySCF (19 atoms): 793 s on 8 vCPUs (Intel Xeon).", "CCSD(T) in a triple-zeta basis, and MP2 in that and a quadruple-zeta one, in PySCF (19 atoms): 2,785 s on 32 vCPUs (AMD EPYC).", "CCSD(T) in a triple-zeta basis, and MP2 in that and a quadruple-zeta one, in PySCF, 2 runs (14 to 17 atoms): 657 to 1,463 s each on 16 vCPUs (AMD EPYC).", "CCSD(T) in a triple-zeta basis, and MP2 in that and a quadruple-zeta one, in PySCF, 2 runs (2 to 5 atoms): 4 to 7 s each on 4 vCPUs (AMD EPYC)."]}